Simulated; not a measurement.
{"property": "binding of a point defect to a dislocation", "host": "Ta", "host_structure": "bcc", "dislocation": "1/2⟨111⟩ 71° mixed dislocation", "burgers_vector": "1/2⟨111⟩, 2.84 Å long", "line": "⟨111⟩", "glide_plane": "{110}", "defect": "Al in place of Ta", "series": ["Substitutes for Ta, and its vacancy, at the 1/2⟨111⟩ 71° mixed dislocation in Ta, by defect", "Al in place of Ta at the dislocations of Ta, by dislocation", "Substitutional Al at the 1/2⟨111⟩ 71° mixed dislocation in bcc elements, by host"], "definition": "The defect's energy in the perfect crystal less that at its best place found at the core, each over the same cell without it, so that a positive value means attraction. The defect is defined by the atoms added and removed, and may take any shape.", "cell": "A periodic cell of 414 atoms, 8.5 Å long along the line, has two straight dislocations of opposite sign. Each lies 19 Å from the nearest other, and the cell was strained to cancel its mean normal stresses across the line, which leaves shear stresses of up to 0.2 GPa. One dislocation takes the defect.", "method": "Plane-wave PAW DFT in our DFT code, at 0 K, with no vibrations or spin–orbit coupling. Every run has a cutoff of 330 eV (the middle of its fade, and below the program's default for many elements), with our DFT code's larger frozen core for Ta, and Gaussian smearing of 0.25 eV. PBEsol relaxed the structures, at its own lattice. The values in r²SCAN and RPBE are single points on those, scaled to each one's own volume. Each supercell's energy follows our DFT code's search for lower electronic states, magnetic ones included. The reference is a perfect supercell of 216 atoms with the same length along the line. Forces are under 0.02 eV/Å, with the atoms over 11 Å across the line from the defect held, on a 1×1×2 k-mesh that is shifted by a quarter step. Half-shifted meshes of 2×2×7 and 3×3×7 in the two cells, run from the same moments with no new search, change PBEsol's binding by -0.01 eV, which is added to each method's value. They also decide between places within 0.08 eV.", "search": "At the core the learned potential PET-MAD made 33 relaxations, from unlike sites and from random leaps. DFT relaxed 5 structures: the lowest of those and some sites picked for their strain or bonding. The perfect crystal was searched likewise, with 1 in DFT.", "known_errors": "This kind of calculation narrowly missed its check against measurements. r²SCAN gave 9 of 13 bindings within a factor of 1.5 (median error 18%), while H in Al, N in Fe, O in Ta and Ag in Al were 36 to 70% too weak. Differences between like cases had 13 of 16 signs right, but a median error of 53%, where 50% was allowed. That covers only the hosts Al, Fe, Ni, Cu, Ag, Ta and W. In a test with embedded-atom potentials, this cell bound a vacancy 14% more strongly in W and 15% more strongly in Fe than a cell over twice as wide. In 5 DFT repeats, a line at least half as long again changed the binding by 0.015 eV (3%) on average. In 11 random cases, a search twice as wide and from another seed changed none by over 0.03 eV (3%). On nine bindings in Al, Cu, Mo and W, eight of them in smaller cells, r²SCAN in VASP differed by 0.012 eV (2%) on average, and by at most 0.035 eV (9%). On 27 in Al, Nb and Ta it differed by 0.029 eV (4%) on average, and most for Fe, whose moments differed too: by 0.12 eV (14%) in Ta, and by 0.23 eV in Nb, where our DFT code found no binding. In 58 tests of r²SCAN, PBEsol and RPBE on small cells, these settings gave forces within 0.5% of those at 600 eV with the default cores.", "binding_energy_eV": {"PBEsol": 0.55, "r²SCAN": 0.6, "RPBE": 0.58}, "agreement": "All find attraction. They span 0.05 eV, or 9% of their mean size.", "by_place": {"about": "PBEsol's binding at each unlike place that it relaxed, on the relaxations' mesh, plus the finer meshes' change of the best place's binding. So the other rows can be 0.1 eV off.", "columns": ["x from the core's middle (Å)", "y", "the clean site's volume (% over the crystal's)", "nearest atoms", "binding (eV)"], "rows": [[-1.2, -0.7, -4.4, "11 Ta at 2.59–3.13 Å", 0.55], [1.3, -0.7, -4.3, "11 Ta at 2.59–3.12 Å", 0.55], [-3.7, -0.6, -1.4, "11 Ta at 2.62–3.18 Å", 0.24], [-2.6, -12.3, -0.2, "14 Ta at 2.84–3.28 Å", 0.02, "between the dislocations"], [-1.5, 1.9, 9.8, "12 Ta at 2.80–3.38 Å", -0.05]]}, "structures_in_PBEsol": {"about": "Of the main states. Atoms are given in Å from the guest, with z along the line, and at the core y normal to {110}. The crystal's nearest neighbours are 2.84 Å apart. A Löwdin charge depends on its basis, and suits only a comparison of the two places.", "clean_core": {"atoms_unlike_the_crystal's_by_common_neighbour_analysis_in_2.84_ang_of_line": {"other": 4}}, "at_the_core": {"ang_from_the_core's_middle": 1.4, "side": "the extra half-plane's (compressed)", "clean_site's_Voronoi_volume_percent_over_the_crystal's": -4.4, "nearest_atoms": "11 Ta at 2.59–3.13 Å", "ang_off_its_site": 0.11, "host_atoms_that_moved_over_0.3_bonds": 0, "Lowdin_charge_e": -0.54, "moment_added_to_the_cell_muB": 0.0, "atoms": ["Al 0.00 0.00 0.00", "Ta -2.41 0.30 -0.91", "Ta 2.37 0.16 1.08", "Ta 1.25 -2.32 -0.89", "Ta -1.32 -2.24 1.05", "Ta 0.09 0.10 2.80", "Ta 0.00 0.09 -2.81", "Ta -0.22 2.52 1.35", "Ta 2.34 0.14 -1.72", "Ta -0.20 2.52 -1.46", "Ta -2.36 0.28 1.92", "Ta -1.31 -2.21 -1.79", "Ta 1.25 -2.31 1.94", "Ta 2.87 2.61 -0.25", "Ta -3.18 2.70 0.30"]}, "in_the_perfect_crystal": {"nearest_atoms": "14 Ta at 2.85–3.27 Å", "ang_off_its_site": 0.0, "host_atoms_that_moved_over_0.3_bonds": 0, "Lowdin_charge_e": -0.57, "moment_added_to_the_cell_muB": 0.0, "atoms": ["Al 0.00 0.00 0.00", "Ta 0.00 0.00 2.85", "Ta 0.00 0.00 -2.85", "Ta 1.35 -2.33 -0.96", "Ta -1.35 2.33 0.96", "Ta -2.70 0.01 -0.96", "Ta 2.70 0.00 0.95", "Ta -1.36 -2.34 0.96", "Ta 1.36 2.34 -0.96", "Ta -1.33 -2.31 -1.88", "Ta 1.33 2.31 1.88", "Ta 1.33 -2.31 1.89", "Ta -1.33 2.31 -1.89", "Ta -2.67 0.00 1.89", "Ta 2.67 0.00 -1.89"]}}, "run_times": ["PBEsol relaxation of the host alone in the dipole's cell, with a search for lower electronic states, in our DFT code (414 atoms): 94 s on one H200.", "a search of a defect's sites and shapes, with the learned potential PET-MAD, 2 runs (216 to 414 atoms): 52 to 121 s each on 16 vCPUs (AMD EPYC, Intel Xeon).", "PBEsol relaxation of the defect in the dipole's cell, with a search for lower electronic states, in our DFT code, 5 runs (414 atoms): 86 to 91 s each on one H100.", "PBEsol single point of the host alone in the dipole's cell, on a finer mesh, in our DFT code (414 atoms): 33 s on one H200.", "PBEsol single point of the defect in the dipole's cell, on a finer mesh, in our DFT code, 2 runs (414 atoms): 30 to 31 s each on one H100.", "r²SCAN single point of the defect in the dipole's cell, with a search for lower electronic states, in our DFT code (414 atoms): 119 s on one H100.", "r²SCAN single point of the host alone in the dipole's cell, with a search for lower electronic states, in our DFT code (414 atoms): 128 s on one H100.", "RPBE single point of the defect in the dipole's cell, with a search for lower electronic states, in our DFT code (414 atoms): 68 s on one H100.", "RPBE single point of the host alone in the dipole's cell, with a search for lower electronic states, in our DFT code (414 atoms): 69 s on one H200.", "PBEsol relaxation of the host alone in the perfect supercell, with a search for lower electronic states, in our DFT code (216 atoms): 680 s on 16 vCPUs (AMD EPYC).", "PBEsol relaxation of the defect in the perfect supercell, with a search for lower electronic states, in our DFT code (216 atoms): 28 s on one H100.", "PBEsol single point of the host alone in the perfect supercell, on a finer mesh, in our DFT code (216 atoms): 20 s on one H200.", "PBEsol single point of the defect in the perfect supercell, on a finer mesh, in our DFT code (216 atoms): 18 s on one H100.", "r²SCAN single point of the defect in the perfect supercell, with a search for lower electronic states, in our DFT code (216 atoms): 40 s on one H100.", "r²SCAN single point of the host alone in the perfect supercell, with a search for lower electronic states, in our DFT code (216 atoms): 1,587 s on 16 vCPUs (AMD EPYC).", "RPBE single point of the defect in the perfect supercell, with a search for lower electronic states, in our DFT code (216 atoms): 25 s on one H100.", "RPBE single point of the host alone in the perfect supercell, with a search for lower electronic states, in our DFT code (216 atoms): 688 s on 16 vCPUs (AMD EPYC)."]}